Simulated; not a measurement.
{"formula": "Ca2Ag3TaO6", "space_group": "C2/m", "property": "effective masses", "method": {"name": "r²SCAN without spin–orbit coupling or phonons, as the bare bands' conductivity masses, averaged over each edge's carriers at 300 K", "program": "The DFT code and BoltzTraP2 26.3.1", "known_error": "In our tests against HSE06 with spin–orbit coupling, r²SCAN's mean masses were 8% off for the electrons of 12 semiconductors and 13% off for the holes of nine, which were mostly too light."}, "notes": ["A carrier's mass is the harmonic mean over directions.", "The distance to the next band is the least at one k-point, among the states within 0.1 eV of the edge.", "Spin–orbit coupling on its heavy atoms can change the masses markedly.", "Coordinates of k are in the reciprocal axes of the conventional cell.", "The remaining notes are on the crystal's structure and ground state.", "r²SCAN puts Cu's and Ag's filled d levels too high, so such a compound's gap is typically 0.8 to 1.5 eV too narrow, and can close."], "caution": "Some of these results are doubtful; see the notes after them.", "values": {"electron_mass_mₑ": 0.54, "electron_masses_by_direction_mₑ": {"normal to the ab plane": 0.27, "along b": 1.1, "along a": 1.2}, "electron_density_of_states_mass_mₑ": 0.67, "effective_density_of_conduction_states_at_300_K_per_cm3": 1.4e+19, "conduction_bottom_at": "Γ", "distance_to_the_next_conduction_band_eV": 2.06, "hole_mass_mₑ": 2.6, "hole_masses_by_direction_mₑ": {"along b": 1.9, "at 8° from the normal to the bc plane": 2.2, "at 8° from c": 5.5}, "hole_density_of_states_mass_mₑ": 9.9, "effective_density_of_valence_states_at_300_K_per_cm3": 7.8e+20, "valence_top_at": "zone-boundary point k = (0, 0, 0.5)", "distance_to_the_next_valence_band_eV": 0.0}, "structure": {"cell": {"a": 5.827, "b": 10.102, "c": 6.546, "beta": 107.6}, "sites": [["Ag", "2a", 0, 0, 0], ["Ag", "4g", 0, 0.3477, 0], ["Ca", "4h", 0, 0.1667, 0.5], ["Ta", "2d", 0, 0.5, 0.5], ["O", "4i", 0.1522, 0, 0.3289], ["O", "8j", 0.0871, 0.3547, 0.3299]], "relaxed_in": "r²SCAN", "starting_structure": "a guess, made by putting other elements into another crystal's structure, and relaxing or resizing it with learned potentials"}, "ground_state": {"method": "r²SCAN", "program": "dft", "energy_above_hull_meV_per_atom": 0, "magnetic_order": "none"}, "notes_on_the_results": {"notes": ["HSE06 puts the valence top near k = (0, 0, 0.25), so the holes' masses may differ from these."]}, "run_times": {"this_property": ["r²SCAN single point with band energies, 5 runs (12 atoms, 60 k-points): from 9 s (bands at 88 k-points) to 20 s (bands at 320 k-points) on 16 vCPUs (AMD EPYC), summing to 71 s.", "BoltzTraP2, band interpolation and Boltzmann transport (12 atoms, 3 bands, 616 irreducible k-points): 7 s on 4 vCPUs (AMD EPYC).", "Together these used 19 vCPU-minutes."]}}